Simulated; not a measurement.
{"formula": "BaAcF5", "space_group": "C2/c", "property": "orbital make-up of the electronic states", "method": {"name": "r²SCAN, with Löwdin's projections of the states", "program": "our DFT code", "known_error": "In our tests on 61 crystals, our DFT code and VASP agreed within 0.05 eV on a centre and 1 point on a share nine times in ten, but another choice of orbitals often changes a share by 10 to 60% of itself, and typically moves a centre by 0.1 eV, or by 0.3 for an early metal's d and 0.7 for a metal's p."}, "notes": ["Our DFT code projects the states on free atoms' orbitals, made orthogonal by Löwdin's method, and our own script averages over energy, so counts and shares are approximate.", "A shell's centre is the mean energy of the middle 80% of its filled states, over all its element's atoms, and its marks are the means around their 10% and 90% points. Its count includes its share of the bonds, so a formally empty shell has one too.", "What a shell has below the lowest energy that is counted, as in the 2s bands of N, O and F, is left out, so its count can be short.", "Energies are from the valence-band top, and states are counted down to −12 eV, or −17 for Ba 5p. A shell may have gaps between its marks, so its centre is a mean and needn't be a level. Weight in a distant band can pull a mark far out, and the centre too.", "The shares of the highest filled and the lowest empty state are means over any states that are degenerate with them. Those within 0.3 eV can differ, since a flatter band nearby can outweigh that state.", "The empty d shell of Ba is projected on for the shares, and not for the counts.", "The d shells of Ba and Ac are wide enough to take in part of the neighbours' states, so their weight in the filled states can be too high.", "The f shell of Ac is empty in the free atom, so its count is mixed in from other states, and its weight in the filled states depends much on the projection.", "These states are calculated without spin–orbit coupling, which would split Ba 5p.", "The remaining notes are on the crystal's structure and ground state.", "The gap of a halide in r²SCAN is typically 25 to 35% too narrow, by our tests.", "With spin–orbit coupling a gap in r²SCAN is usually too narrow, so it needn't be nearer the real one than the gap without."], "caution": "Some of these results are doubtful; see the notes after them.", "structure": {"cell": {"a": 4.582, "b": 17.1, "c": 6.228, "beta": 92.52}, "sites": [["Ba", "4e", 0, 0.1804, 0.25], ["Ac", "4e", 0, 0.4232, 0.25], ["F", "4e", 0, 0.8679, 0.25], ["F", "8f", 0.0081, 0.3085, 0.9958], ["F", "8f", 0.2398, 0.4576, 0.6061]], "relaxed_in": "r²SCAN", "starting_structure": "a guess, made by putting other elements into another crystal's structure, and relaxing or resizing it with learned potentials"}, "values": {"filled_shells": {"Ba 5p": {"electrons_per_atom": 5.9, "centre_eV": -8.54, "lower_mark_eV": -8.6, "upper_mark_eV": -7.7}, "Ac 6d": {"electrons_per_atom": 0.9, "centre_eV": -1.77, "lower_mark_eV": -3.2, "upper_mark_eV": -1.0}, "Ac 5f": {"electrons_per_atom": 0.4, "centre_eV": -1.24, "lower_mark_eV": -3.6, "upper_mark_eV": -0.5}, "F 2p": {"electrons_per_atom": 5.7, "centre_eV": -1.06, "lower_mark_eV": -2.0, "upper_mark_eV": -0.3}}, "shares_within_0.3_eV_of_the_valence_band_top_percent": {"F 2p": 94, "Ac 5f": 1, "the rest": 5}, "shares_within_0.3_eV_of_the_conduction_band_bottom_percent": {"Ac 6d": 15, "Ba 5d": 4, "F 2p": 2, "Ac 5f": 1, "the rest": 79}, "shares_of_the_highest_filled_state_percent": {"F 2p": 91, "the rest": 8}, "shares_of_the_lowest_empty_state_percent": {"Ac 6d": 11, "Ba 5d": 2, "Ac 5f": 1, "F 2p": 1, "the rest": 86}}, "ground_state": {"method": "r²SCAN", "program": "our DFT code", "energy_above_hull_meV_per_atom": 55, "magnetic_order": "none"}, "notes_on_the_results": {"notes": ["The highest energy at which Ba 5p holds most of the states is −8.35 eV, and the next band begins 6.10 eV above that.", "The rest of the states lies in shells that aren't named, such as most elements' outer s, or in no orbital, as between the atoms. At the conduction-band bottom it is so large that the named shells are a poor description. Most metals' empty p shells aren't projected on, so their neighbours' counts and shares take in part of that weight."]}, "run_times": {"this_property": ["Our DFT code, r²SCAN single point with density of states, 2 runs (14 atoms, 144 k-points, 1,521-point k-mesh for the density of states): 69 s to 1.8 min each on 16 vCPUs (Intel Xeon).", "Of these, the runs added for the analysis of the shells (methods run: r²SCAN) used 29 vCPU-minutes.", "Of these, the runs added for the analysis of the band edges (methods run: r²SCAN) used 18 vCPU-minutes.", "A calculation may also rest on runs that weren't added for it."]}}